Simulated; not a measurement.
{"series": "Mn clusters on α-cristobalite SiO₂(101) with 4.9 F per nm²", "what_changes": "the number of atoms", "about": "These values are gathered from the members' own records, and the series may have further members that aren't given here. A pair of members is compared in the methods that have both. The methods disagree on it if two put it in opposite orders, each by more than any stated margin, and it's otherwise too close to tell if one is within that margin. Signs are counted likewise. A percentage is null where the mean size is within the margin. Agreement between methods doesn't show that they're right.", "quantities": [{"quantity": "binding of the last atom, against a lone adatom, in eV", "methods_and_checks": ["Slab DFT in our DFT code, on the lowest flat and heaped clusters that a search with learned potentials and DFT found. Each semilocal method relaxed those, and any hybrid's or VASP's values are single points. A positive binding is a gain. One that breaks or much stretches a bond of the slab counts as reacted, and is used only where no other was found, or where most clusters react. A cluster is heaped if an atom sits on top of others, or stands over 1.2 Å above one and clearly further from the slab, so an upright one counts. Any other is called flat, and can be tilted, puckered or even three-dimensional. Either may be a saddle. This method missed our own marks against measurements. In r²SCAN+rVV10, dimers' binding on metals had a median error of 47% (0.09 eV; always guessing the measured median gives 34%), too strong in 6 of 14, with the right sign in 10 of 11 changes over 0.1 eV. Lone atoms' binding, nearly all on metals, had a median error of 26% (0.53 eV; always guessing the measured median gives 15%), too strong in 21 of 26, with the right sign in 48 of 62 changes over 0.1 eV. Whether the flat cluster of six is the lower gave the observed wetting in 50 of 59 pairs, and wrongly said 'wets' in 9 and 'does not wet' in 0, while guessing that metals alone are wetted gets 50. No nitride, silica or passivated face was among these. The search can miss a form's lowest cluster, and the slab, its mesh or a sheet's cell can be too small. A search of twice the effort from another seed, on 25 random pairs whose surface mostly stays intact, ended over 0.1 eV lower for 8 of 129 structures and as much higher for 1 (by at most 1.2 eV, or 11% of that one's binding against free atoms). It found 6 forms that the first hadn't, and missed 3. With a denser mesh (and a metal one layer thicker) or a wider sheet, the binding per atom of 12 clusters of four against free atoms moved by at most 0.09 eV (2%). Heaped less flat moved by at most 0.11 eV (10% of its mean size), but for one case whose new search missed the lowest heap, by 2.0 eV."], "members": [{"member": "2 atoms", "note": "A reacted structure lies 0.8 eV lower in r²SCAN+rVV10. Its own record lists doubts.", "r²SCAN+rVV10": 1.07, "PBEsol": 1.72, "rev-vdW-DF2": 1.01, "HSE06+D3(BJ)": 0.06}, {"member": "3 atoms", "note": "Its flat form's atoms differ in height by 1.1 Å, so that form isn't a level layer. Its own record lists doubts.", "r²SCAN+rVV10": 1.5, "PBEsol": 2.16, "rev-vdW-DF2": 1.71}, {"member": "4 atoms", "note": "Its flat form's atoms differ in height by 0.9 Å, so that form isn't a level layer. A reacted structure lies 0.8 eV lower in r²SCAN+rVV10. Its own record lists doubts.", "r²SCAN+rVV10": 1.61, "PBEsol": 1.87, "rev-vdW-DF2": 1.46}, {"member": "5 atoms", "note": "Its flat form's atoms differ in height by 1.1 Å, so that form isn't a level layer. Its own record lists doubts.", "r²SCAN+rVV10": 2.28, "PBEsol": 3.38, "rev-vdW-DF2": 2.73}, {"member": "6 atoms", "note": "A reacted structure lies 0.9 eV lower in r²SCAN+rVV10. Its own record lists doubts.", "r²SCAN+rVV10": 1.52, "PBEsol": 3.02, "rev-vdW-DF2": 2.34}], "agreement": {"margin": 0.05, "all methods": {"on_each_member's_sign": {"agree": 5, "disagree": 0}, "on_each_pair's_order": {"agree": 7, "disagree": 2, "too_close_to_tell": 1}}, "PBEsol against r²SCAN+rVV10": {"on_each_member's_sign": {"agree": 5, "disagree": 0}, "on_each_pair's_order": {"agree": 7, "disagree": 2, "too_close_to_tell": 1}, "mean_difference": 0.834, "mean_absolute_difference_as_percent_of_the_mean_size": 52.3, "mean_absolute_difference_in_changes_between_members_as_percent_of_their_mean_size": 115.8}, "rev-vdW-DF2 against r²SCAN+rVV10": {"on_each_member's_sign": {"agree": 5, "disagree": 0}, "on_each_pair's_order": {"agree": 7, "disagree": 2, "too_close_to_tell": 1}, "mean_difference": 0.254, "mean_absolute_difference_as_percent_of_the_mean_size": 21.2, "mean_absolute_difference_in_changes_between_members_as_percent_of_their_mean_size": 96.8}}}, {"quantity": "heaped less flat, for the whole cluster (positive if flat is lower), in eV", "methods_and_checks": ["Slab DFT in our DFT code, on the lowest flat and heaped clusters that a search with learned potentials and DFT found. Each semilocal method relaxed those, and any hybrid's or VASP's values are single points. A positive binding is a gain. One that breaks or much stretches a bond of the slab counts as reacted, and is used only where no other was found, or where most clusters react. A cluster is heaped if an atom sits on top of others, or stands over 1.2 Å above one and clearly further from the slab, so an upright one counts. Any other is called flat, and can be tilted, puckered or even three-dimensional. Either may be a saddle. This method missed our own marks against measurements. In r²SCAN+rVV10, dimers' binding on metals had a median error of 47% (0.09 eV; always guessing the measured median gives 34%), too strong in 6 of 14, with the right sign in 10 of 11 changes over 0.1 eV. Lone atoms' binding, nearly all on metals, had a median error of 26% (0.53 eV; always guessing the measured median gives 15%), too strong in 21 of 26, with the right sign in 48 of 62 changes over 0.1 eV. Whether the flat cluster of six is the lower gave the observed wetting in 50 of 59 pairs, and wrongly said 'wets' in 9 and 'does not wet' in 0, while guessing that metals alone are wetted gets 50. No nitride, silica or passivated face was among these. The search can miss a form's lowest cluster, and the slab, its mesh or a sheet's cell can be too small. A search of twice the effort from another seed, on 25 random pairs whose surface mostly stays intact, ended over 0.1 eV lower for 8 of 129 structures and as much higher for 1 (by at most 1.2 eV, or 11% of that one's binding against free atoms). It found 6 forms that the first hadn't, and missed 3. With a denser mesh (and a metal one layer thicker) or a wider sheet, the binding per atom of 12 clusters of four against free atoms moved by at most 0.09 eV (2%). Heaped less flat moved by at most 0.11 eV (10% of its mean size), but for one case whose new search missed the lowest heap, by 2.0 eV."], "members": [{"member": "3 atoms", "note": "Its flat form's atoms differ in height by 1.1 Å, so that form isn't a level layer. Its own record lists doubts.", "r²SCAN+rVV10": -0.7, "PBEsol": -1.34, "rev-vdW-DF2": -0.9}, {"member": "4 atoms", "note": "Its flat form's atoms differ in height by 0.9 Å, so that form isn't a level layer. A reacted structure lies 0.8 eV lower in r²SCAN+rVV10. Its own record lists doubts.", "r²SCAN+rVV10": 0.15, "PBEsol": 0.7, "rev-vdW-DF2": 0.46, "HSE06+D3(BJ)": 0.03}], "agreement": {"margin": 0.05, "all methods": {"on_each_member's_sign": {"agree": 1, "disagree": 0, "too_close_to_tell": 1}, "on_each_pair's_order": {"agree": 1, "disagree": 0}}, "PBEsol against r²SCAN+rVV10": {"on_each_member's_sign": {"agree": 2, "disagree": 0}, "on_each_pair's_order": {"agree": 1, "disagree": 0}, "mean_difference": -0.045, "mean_absolute_difference_as_percent_of_the_mean_size": 140.0, "mean_absolute_difference_in_changes_between_members_as_percent_of_their_mean_size": 140.0}, "rev-vdW-DF2 against r²SCAN+rVV10": {"on_each_member's_sign": {"agree": 2, "disagree": 0}, "on_each_pair's_order": {"agree": 1, "disagree": 0}, "mean_difference": 0.055, "mean_absolute_difference_as_percent_of_the_mean_size": 60.0, "mean_absolute_difference_in_changes_between_members_as_percent_of_their_mean_size": 60.0}}}]}